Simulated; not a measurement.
{"formula": "La3Zn3In2", "space_group": "Cmcm", "property": "Bader charges", "method": {"name": "r²SCAN, with Bader's analysis of the density", "program": "our DFT code", "known_error": "In our tests on over 100 crystals, our DFT code's and VASP's mean charges of an element differed by 0.01 e in the median, and by about 0.3 e at most, in perchlorates, where our DFT code's match a calculation with all the electrons."}, "notes": ["Sites are numbered by element in the order of the structure's list, and are given only where an element's atoms differ by 0.05 e or more.", "A Bader charge is not an oxidation state: in a salt it's usually smaller, and in an alloy it also counts how the atoms share the space.", "Our own script averages the atoms' charges, and gives any maximum of the density on a bond between two like atoms of a non-metal or metalloid to those atoms.", "Electrons between the atoms, as in an electride, count as an atom's unless the density has a maximum there."], "structure": {"cell": {"a": 4.733, "b": 11.248, "c": 15.609}, "sites": [["La", "4c", 0, 0.1168, 0.25], ["La", "8f", 0, 0.4035, 0.1085], ["Zn", "4c", 0, 0.8307, 0.25], ["Zn", "8f", 0, 0.1081, 0.0327], ["In", "8f", 0, 0.3, 0.5982]], "relaxed_in": "r²SCAN", "starting_structure": "a guess, made by putting other elements into a known structure and scaling its cell"}, "values": {"mean_charges_e": {"La": 1.29, "Zn": -0.73, "In": -0.84}, "charges_of_unlike_sites_e": {"La1": 1.24, "La2": 1.31, "Zn1": -1.07, "Zn2": -0.55}, "mean_basin_volumes_Å3": {"La": 26.2, "Zn": 23.8, "In": 28.9}}, "ground_state": {"method": "r²SCAN", "program": "our DFT code", "energy_above_hull_meV_per_atom": 48, "magnetic_order": "none"}, "run_times": {"this_property": ["Our DFT code, r²SCAN single point with Bader charges (16 atoms, 288 k-points): 26 s on 16 vCPUs (AMD EPYC)."]}}